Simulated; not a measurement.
{"formula": "CaNi2Al4", "space_group": "Pnma", "property": "Bader charges", "method": {"name": "r²SCAN, with Bader's analysis of the density", "program": "our DFT code", "known_error": "In our tests on over 100 crystals, our DFT code's and VASP's mean charges of an element differed by 0.01 e in the median, and by about 0.3 e at most, in perchlorates, where our DFT code's match a calculation with all the electrons."}, "notes": ["Sites are numbered by element in the order of the structure's list, and are given only where an element's atoms differ by 0.05 e or more.", "A Bader charge is not an oxidation state: in a salt it's usually smaller, and in an alloy it also counts how the atoms share the space.", "Our own script averages the atoms' charges, and gives any maximum of the density on a bond between two like atoms of a non-metal or metalloid to those atoms.", "Electrons between the atoms, as in an electride, count as an atom's unless the density has a maximum there."], "structure": {"cell": {"a": 16.73, "b": 4.13, "c": 6.415}, "sites": [["Ca", "4c", 0.1389, 0.25, 0.0218], ["Ni", "4c", 0.2176, 0.25, 0.5337], ["Ni", "4c", 0.4618, 0.25, 0.7496], ["Al", "4c", 0.0733, 0.25, 0.5015], ["Al", "4c", 0.3029, 0.25, 0.231], ["Al", "4c", 0.3128, 0.25, 0.831], ["Al", "4c", 0.4686, 0.25, 0.3344]], "relaxed_in": "r²SCAN", "starting_structure": "a guess, made by putting other elements into a known structure and scaling its cell"}, "values": {"mean_charges_e": {"Ca": 1.25, "Ni": -2.82, "Al": 1.1}, "charges_of_unlike_sites_e": {"Ni1": -3.16, "Ni2": -2.48, "Al1": 1.32, "Al2": 1.01, "Al3": 1.31, "Al4": 0.75}, "mean_basin_volumes_Å3": {"Ca": 12.4, "Ni": 26.1, "Al": 11.5}}, "ground_state": {"method": "r²SCAN", "program": "our DFT code", "energy_above_hull_meV_per_atom": 122, "magnetic_order": "none"}, "run_times": {"this_property": ["Our DFT code, r²SCAN single point with Bader charges (28 atoms, 192 k-points): 49 s on 16 vCPUs (Intel Xeon)."]}}